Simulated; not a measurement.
{"formula": "Ni8IrS8", "space_group": "Fm-3m", "property": "magnetic ordering temperature, exchange couplings and magnons", "method": {"name": "r²SCAN linear response, with a classical Monte Carlo", "program": "The DFT code and UppASD 6.0.2"}, "notes": ["The spins are turned slightly, with all the electrons free to relax, and the energy is mapped on E = −Σ J e·e over pairs of unit vectors, so a positive J favours parallel spins.", "The Curie–Weiss temperature is much rougher than an ordering temperature, and can have the wrong sign where couplings compete.", "A coupling's neighbours are the number of such pairs that an atom of its first site has, on average.", "An element's sites are numbered as they come in the structure.", "The values leave out spin–orbit coupling."], "caution": "Some of these results are doubtful; see the notes after them.", "values": {"curie_temperature_K": 71, "mean_field_temperature_K": 113, "curie_weiss_temperature_K": 113, "model_keeps_the_order": true, "magnon_bandwidth_meV": 244, "spin_wave_stiffness_meV_Å2": 457, "exchange_stiffness_pJ_per_m": 2.6, "mean_spins_with_what_they_induce_μB": {"Ni": 0.44}, "chief_couplings": [{"pair": "Ni–Ni", "distance_Å": 2.53, "neighbours": 3, "J_meV": 7.5}, {"pair": "Ni–Ni", "distance_Å": 3.47, "neighbours": 3, "J_meV": 0.39}, {"pair": "Ni–Ni", "distance_Å": 3.58, "neighbours": 3, "J_meV": 0.17}, {"pair": "Ni–Ni", "distance_Å": 4.3, "neighbours": 3, "J_meV": -0.37}, {"pair": "Ni–Ni", "distance_Å": 4.38, "neighbours": 1, "J_meV": 0.86}, {"pair": "Ni–Ni", "distance_Å": 5.56, "neighbours": 12, "J_meV": -0.19}, {"pair": "Ni–Ni", "distance_Å": 6.11, "neighbours": 12, "J_meV": -0.16}, {"pair": "Ni–Ni", "distance_Å": 7.49, "neighbours": 6, "J_meV": -0.45}, {"pair": "Ni–Ni", "distance_Å": 7.49, "neighbours": 6, "J_meV": 0.1}]}, "structure": {"cell": {"a": 9.971}, "sites": [["Ni", "32f", 0.3731, 0.3731, 0.3731], ["Ir", "4a", 0, 0, 0], ["S", "8c", 0.25, 0.25, 0.25], ["S", "24e", 0.2409, 0, 0]], "relaxed_in": "r²SCAN", "starting_structure": "a guess, made by putting other elements into another crystal's structure, and relaxing or resizing it with learned potentials"}, "ground_state": {"method": "r²SCAN", "program": "dft", "energy_above_hull_meV_per_atom": 0, "magnetic_order": "ferromagnetic", "kind_of_order_is_decided_in_this_method": false}, "notes_on_the_results": {"notes": ["In this calculation it is a metal. The moment on S2 (0.11 μB) counts as induced, and not as a spin. Induced moments are by Hirshfeld's partitioning.", "All of one atom's couplings add up to: Ni +29.1 meV. The model fades them out between 12 and 24 Å, and each sum is of the faded ones, though the chief couplings are given whole. Couplings that aren't listed change these sums markedly.", "In the model this order is stable against every small turn, so no spiral, canting or other order lies lower.", "Moments this small change their size as they turn, which the model leaves out, so the temperatures may be wrong by a factor of two or more. Couplings that oppose this order cancel 34% of those that favour it. The Monte Carlo's figure is sensitive to errors in that share.", "The magnons are from linear spin-wave theory without anisotropy. The higher magnons would be broadened by the electrons' spin flips. The model holds these small moments at a fixed size, so its magnons may be far off.", "The response is on a k-mesh of 343 points, with a smearing of 0.1 eV.", "A metal's distant couplings converge slowly. In our test on 142 metals of up to 16 atoms, by the force theorem, a k-mesh 1.5 times as fine, with the couplings faded out by 36 Å, changed the mean-field temperature by a median 1%. It changed those stiffnesses and magnon speeds that we would give as values by a median 3%, and one in ten by over 14%, and it reversed the order's stability against small turns in 9 of the metals.", "The remaining notes are on the crystal's structure and ground state.", "The magnetic order is undecided, since the lowest states are too close to rank with confidence. DFT often gives a metal weak moments that the real one lacks, so this one's may not be real."]}, "run_times": {"this_property": ["r²SCAN single point (17 atoms, 4×4×4 k-mesh, spin-polarised, light settings): 12 s on 4 vCPUs (AMD EPYC).", "r²SCAN single point with exchange couplings (17 atoms, 7×7×7 k-mesh, spin-polarised): 6.4 min on 8 vCPUs (Intel Xeon).", "UppASD, classical Heisenberg Monte Carlo temperature scan with the model's ground state and spin waves (8 spins and 7,460 couplings per cell, supercells of some thousands of spins): 5.7 min on 4 vCPUs (AMD EPYC).", "Together these used 75 vCPU-minutes."]}}